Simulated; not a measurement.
{"material": "P6₃mc MoN(11-20) on R-3m MgB₉N(0001)", "family": "metals on semiconductors and insulators", "design": {"substrate": "MgB9N", "film": "MoN", "fit": 1}, "method": "One abrupt interface between two stoichiometric slabs in vacuum, at 0 K, with the film strained to the substrate. Indices are on the axes of each space group's standard setting. Each crystal was relaxed beforehand in r²SCAN+rVV10 in VASP. The learned potential PET-MAD ranked its faces and endings, and with D3 chose the arrangement, and but for magnetic metals and some other magnets set the film's thinning and inner displacements and each slab's far face, which DFT holds as they are. r²SCAN+rVV10 in our DFT code (PAW, 480 eV, dipole correction) relaxed up to 6 Å on each side of the interface, and the same atoms of each slab alone, for up to three pairs of endings. The values are those of the pair with the highest work of separation less the cost of its two cuts, which is the potential's less what the bare slabs gain in DFT. Band edges are those of the unstrained bulk crystals in HSE06, plus any spin–orbit shift from r²SCAN in VASP, lined up by the atoms' potentials in each slab's middle, and followed to the interface along any field there.", "check_against_measurements": {"summary": "The barriers were compared with published measurements on 249 pairs, whatever face was measured and with a pair's two barriers related by its measured gap, and were 0.45 eV off for electrons and 0.53 for holes (root mean square), with the largest misses on wide gaps. Their differences between two substrates under one metal beat predicting none, though for electrons only narrowly without the gaps of over 5 eV, but those between two metals on one substrate didn't: they were 0.44 eV off against 0.38, though 70% of those measured at 0.2 eV or more had the right sign. The works were compared with those of 62 pairs, mostly from liquid drops on ceramics or glass and then raised by 28% (the median by which the solid metals' calculated surface energies exceed their liquids' measured surface tensions), and were 0.76 J/m² too high on average, most of all on nitrides, SiC and diamond, and their differences were worse than predicting none (1.04 against 0.54 J/m²). The dipole is unchecked. Where two metals' barriers were calculated to differ by 0.65 eV or more, the measured difference was typically a third of that, so a ranking of metals is the calculation's, and may not hold in real contacts. The 25 electron barriers that were calculated at 0.6 eV or less, with 1.5 eV or more for holes, were 0.5 eV too low on average. About a fifth of the library was added after this comparison: most of its magnets, ordered alloys and semimetals, every crystal of over 24 atoms, and those with Pr, Nd or a noble gas. Eleven electron barriers with those metals, seven of them Cr's, were then 0.77 eV off, or 0.43 without Cr on BN, which was 2.2 eV too low. Three more were stopped unfinished.", "properties": {"electron barrier": {"bar": "missed, with an error in a change of substrate of 0.63 eV, against a bar of 0.40 and 1.31 for predicting no change", "least_change_taken_as_resolved": "0.65 eV"}, "hole barrier": {"bar": "missed, with an error in a change of substrate of 0.80 eV, against a bar of 0.40 and 1.71 for predicting no change", "least_change_taken_as_resolved": "0.8 eV"}}, "failed": {"a barrier's change between two metals on one substrate": "an error of 0.44 eV, against a bar of 0.40 and 0.38 for predicting no change", "work of separation": "an error in a change of 1.04 J/m², against a bar of 0.45 and 0.54 for predicting no change"}}, "known_limit": "Against measurements of liquid metals on crystals with a gap, this method's works of separation did worse than predicting no change. They are those of ideal, clean faces, and can be many times the measured ones, above all on diamond, SiC and nitrides. Our DFT code often warns that a k-mesh, which is shifted off Γ, lacks the crystal's symmetry. For 107 bulk crystals with that warning, the HSE06 gaps were within 0.1 eV of VASP's. Its effect on the slabs is untested.", "warnings": ["Nothing tests how far the two crystals would react in time, or whether this interface could be grown. Other faces, endings or oxygen contents can give very different values."], "caution": "Some of these results are doubtful; see the notes after them.", "substrate": {"formula": "MgB9N", "space_group": "R-3m", "lattice_lengths_A": [5.476, 5.476, 19.963], "face": "(0001)", "cells_in_the_ending": 1, "outer_planes_before_relaxing": "MgB₃, B₃ at 1.4 Å, N at 2.1 Å, B₃ at 2.4 Å", "on_the_relaxed_bare_face": "each element's outermost atom lies at a depth of 0.0 Å for B, 0.1 Å for Mg and 2.2 Å for N", "hse06_gap_eV": 2.35, "r2scan_rvv10_gap_without_spin_orbit_coupling_eV": 1.86, "spin_orbit_coupling_included": false, "bare_ionisation_energy_eV": 5.39, "bare_electron_affinity_eV": 3.04}, "film": {"formula": "MoN", "space_group": "P6_3mc", "lattice_lengths_A": [5.733, 5.733, 5.637], "face": "(11-20)", "cells_in_the_ending": 1, "outer_planes_before_relaxing": "Mo₄N₄, Mo₄N₄ at 1.5 Å, Mo₄N₄ at 3.0 Å", "on_the_relaxed_bare_face": "each element's outermost atom lies at a depth of 0.0 Å for N and 0.1 Å for Mo", "note": "The lattice lengths are the unstrained crystal's, and the bare levels the strained film's.", "bare_work_function_eV": 4.0}, "fit": "1 cell of MoN(11-20) on 2 of MgB₉N(0001), with [0001] along [1-210], in 51.9 Å² and 212 atoms; the film is strained by −2.9% and −4.5% in the plane and +3.9% along its normal", "values": {"electron_barrier_eV": 1.38, "hole_barrier_eV": 0.98, "work_of_separation_J_per_m2": 3.39, "shortest_distance_across_A": 1.55, "interface_dipole_eV": -0.41}, "standard_errors": {}, "definitions": {"electron_barrier_eV": "The substrate's conduction edge less the Fermi level.", "hole_barrier_eV": "The Fermi level less the substrate's valence edge.", "work_of_separation_J_per_m2": "The energy to part the interface into two relaxed slabs, with the film still strained.", "shortest_distance_across_A": "The shortest distance between an atom of the substrate and one of the film.", "interface_dipole_eV": "How far joining raises the film's levels against the substrate's, from where a common vacuum level puts them."}, "search": ["the learned potential PET-MAD, with D3's dispersion, relaxed 30 placings of 3 pairs of endings, and has a work of separation of 3.66 J/m² for this one", "MgB₉N ends, before relaxing and in one cell of its face, in MgB₃, B₃ at 1.4 Å, N at 2.1 Å, B₃ at 2.4 Å", "MoN ends, before relaxing and in one cell of its face, in Mo₄N₄, Mo₄N₄ at 1.5 Å, Mo₄N₄ at 3.0 Å"], "other_endings": ["in the same DFT with MoN ending in Mo₄N₄, Mo₄N₄ at 1.4 Å, Mo₄N₄ at 2.9 Å, which ranks 0.10 J/m² behind: electron barrier 1.36 eV, hole barrier 1.00 eV, dipole −0.36 eV and work of separation 3.29 J/m², with a bare work function of 4.03 eV for MoN and N–B nearest across (its joined cell's furthest atom, of Mg, moved 0.61 Å; less sure, for a field in a slab and states deep in a bare slab's gap)", "in the same DFT with MoN ending in Mo₂N₂, Mo₄N₄ at 1.5 Å, Mo₄N₄ at 3.0 Å (the cut goes through a plane of Mo₄N₄, and leaves it partly filled, with Mo₂N₂), which ranks 0.22 J/m² behind: electron barrier 0.80 eV, hole barrier 1.55 eV, dipole +0.48 eV and work of separation 3.16 J/m², with a bare work function of 4.32 eV for MoN and N–B nearest across (its joined cell's furthest atom, of Mg, moved 0.78 Å; less sure, for a field in a slab and states deep in a bare slab's gap)"], "bonding": "shortest distance across 1.55 Å (N–B, the film's atom first); contacts within 1.17 times their covalent radii and 0.7 Å of both atoms' shortest: N–B 1.9 per nm² at 1.55 Å, Mo–B 15.4 per nm² at 2.02–2.77 Å, N–Mg 3.9 per nm² at 2.05–2.18 Å", "structure": {"cell_A": [[5.476, 0.0, 0.0], [0.0, 9.484, 0.0], [0.0, 0.0, 48.0]], "symbols": "Mg B B B B B B N B B B B B B N B B B B B B Mg Mg B B B B B B N B B B B B B N B B B B B B Mg Mg B B B B B B N B B B B B B N B B B B B B Mg Mg B B B B B B N B B B B B B N B B B B B B Mg Mg B B B B B B N B B B B B B N B B B B B B Mg Mg B B B B B B N B B B B B B N B B B B B B Mg Mo Mo Mo Mo N N N N Mo Mo N N N N Mo Mo Mo Mo Mo Mo N N N N Mo Mo N N N N Mo Mo Mo Mo Mo Mo N N N N Mo Mo N N N N Mo Mo Mo Mo Mo Mo N N N N Mo Mo N N N N Mo Mo Mo Mo Mo Mo N N N N Mo Mo N N N N Mo Mo", "substrate_atoms": 132, "positions_from_the_learned_potential_A": [[2.71, 4.75, 7.12], [3.55, 2.05, 7.21], [1.94, 2.05, 7.22], [2.74, 0.66, 7.23], [4.6, 2.66, 8.36], [0.87, 2.66, 8.37], [0.0, 4.17, 8.36], [2.74, 4.74, 9.18], [1.45, 4.0, 9.45], [4.03, 4.0, 9.45], [0.0, 1.49, 9.45], [4.02, 2.32, 10.06], [1.46, 2.32, 10.06], [2.74, 0.1, 10.06], [2.74, 1.58, 10.41], [0.88, 3.67, 11.11], [4.59, 3.67, 11.11], [0.0, 2.14, 11.11], [1.87, 4.24, 12.36], [3.61, 4.24, 12.36], [-0.0, 1.01, 12.36], [2.74, 1.58, 12.51], [5.48, 3.16, 13.67], [0.87, 0.5, 13.81], [4.6, 0.5, 13.81], [2.74, 3.74, 13.81], [1.85, 1.07, 15.06], [3.62, 1.07, 15.06], [2.74, 2.6, 15.06], [5.48, 3.16, 15.75], [4.19, 2.42, 16.09], [1.28, 2.42, 16.09], [5.48, 4.64, 16.09], [1.28, 0.74, 16.73], [4.19, 0.74, 16.73], [2.74, 3.26, 16.73], [0.0, 0.0, 17.07], [3.62, 2.09, 17.76], [1.85, 2.09, 17.76], [2.74, 0.56, 17.76], [4.6, 2.66, 19.02], [0.87, 2.66, 19.02], [-0.0, 4.17, 19.02], [0.0, 0.0, 19.16], [2.74, 1.58, 20.32], [0.87, 3.66, 20.46], [4.6, 3.66, 20.46], [5.48, 2.16, 20.46], [1.85, 4.23, 21.72], [3.61, 4.22, 21.73], [0.01, 1.03, 21.7], [2.74, 1.59, 22.41], [1.46, 0.85, 22.76], [4.03, 0.85, 22.71], [2.72, 3.06, 22.81], [1.26, 3.91, 23.4], [4.16, 3.89, 23.42], [0.02, 1.7, 23.38], [5.46, 3.18, 23.72], [0.9, 0.53, 24.45], [4.58, 0.58, 24.35], [2.66, 3.75, 24.54], [1.92, 1.08, 25.74], [3.56, 1.17, 25.48], [2.48, 2.73, 26.01], [5.18, 3.52, 25.79], [5.45, 0.01, 7.12], [0.81, 6.79, 7.21], [4.67, 6.79, 7.22], [0.0, 5.4, 7.23], [1.87, 7.4, 8.36], [3.61, 7.4, 8.37], [2.74, 8.91, 8.36], [0.0, 9.48, 9.18], [4.19, 8.74, 9.45], [1.29, 8.74, 9.45], [2.74, 6.23, 9.45], [1.28, 7.06, 10.06], [4.19, 7.06, 10.06], [0.0, 4.84, 10.06], [0.0, 6.32, 10.41], [3.62, 8.41, 11.11], [1.86, 8.41, 11.11], [2.74, 6.89, 11.11], [4.6, 8.98, 12.36], [0.87, 8.98, 12.36], [2.74, 5.75, 12.36], [0.0, 6.32, 12.51], [2.74, 7.9, 13.67], [3.61, 5.25, 13.81], [1.87, 5.25, 13.81], [-0.0, 8.48, 13.81], [4.59, 5.81, 15.06], [0.89, 5.81, 15.06], [5.48, 7.35, 15.06], [2.74, 7.9, 15.75], [1.45, 7.16, 16.09], [4.02, 7.16, 16.09], [2.74, 9.39, 16.09], [4.02, 5.48, 16.73], [1.45, 5.48, 16.73], [0.0, 8.0, 16.73], [2.74, 4.74, 17.07], [0.89, 6.83, 17.76], [4.59, 6.83, 17.76], [5.48, 5.3, 17.76], [1.87, 7.4, 19.02], [3.61, 7.4, 19.02], [2.74, 8.91, 19.02], [2.74, 4.74, 19.16], [5.48, 6.32, 20.32], [3.61, 8.41, 20.46], [1.87, 8.41, 20.46], [2.74, 6.9, 20.46], [4.6, 8.98, 21.7], [0.88, 8.98, 21.71], [2.74, 5.76, 21.71], [5.46, 6.33, 22.42], [4.18, 5.58, 22.76], [1.28, 5.59, 22.72], [5.47, 7.82, 22.78], [4.02, 8.67, 23.36], [1.44, 8.65, 23.38], [2.74, 6.44, 23.37], [2.73, 7.92, 23.67], [3.58, 5.24, 24.45], [1.82, 5.29, 24.38], [5.44, 8.53, 24.48], [4.55, 6.01, 25.59], [0.77, 6.02, 25.39], [5.34, 7.4, 25.75], [2.64, 8.26, 25.71], [3.77, 8.57, 40.66], [1.03, 8.53, 40.66], [0.97, 3.83, 40.66], [3.71, 3.79, 40.66], [2.31, 5.32, 40.88], [5.05, 2.3, 40.88], [2.43, 0.58, 40.88], [5.16, 7.04, 40.88], [3.74, 6.18, 39.69], [1.0, 1.44, 39.69], [5.14, 9.33, 39.36], [2.41, 7.77, 39.36], [5.07, 4.59, 39.36], [2.33, 3.03, 39.36], [3.74, 1.44, 39.33], [1.0, 6.18, 39.33], [3.75, 3.73, 37.91], [1.02, 3.89, 37.9], [0.99, 8.47, 37.91], [3.72, 8.63, 37.91], [2.24, 0.7, 37.96], [4.98, 6.92, 37.96], [2.5, 5.45, 37.96], [5.23, 2.18, 37.96], [3.74, 1.44, 36.62], [1.0, 6.18, 36.62], [5.11, 4.55, 36.44], [2.38, 3.08, 36.44], [5.1, 9.29, 36.45], [2.36, 7.82, 36.44], [3.74, 6.18, 36.32], [1.0, 1.44, 36.32], [3.74, 8.45, 34.97], [1.0, 8.67, 34.96], [0.99, 3.7, 34.97], [3.73, 3.93, 34.97], [2.23, 5.44, 34.97], [4.97, 2.19, 34.97], [2.51, 0.7, 34.97], [5.25, 6.93, 34.97], [3.75, 6.18, 33.64], [1.01, 1.45, 33.63], [5.11, 9.3, 33.48], [2.37, 7.82, 33.48], [5.11, 4.56, 33.48], [2.37, 3.07, 33.47], [3.75, 1.44, 33.32], [1.01, 6.19, 33.32], [3.76, 3.72, 31.99], [1.02, 3.92, 31.98], [0.99, 8.44, 32.0], [3.72, 8.66, 31.99], [2.22, 0.69, 32.01], [4.97, 6.92, 32.0], [2.51, 5.44, 32.0], [5.25, 2.19, 32.01], [3.74, 1.44, 30.69], [1.0, 6.19, 30.66], [5.12, 4.55, 30.51], [2.38, 3.06, 30.53], [5.12, 9.31, 30.54], [2.37, 7.81, 30.53], [3.73, 6.17, 30.4], [0.99, 1.46, 30.4], [3.75, 8.49, 29.05], [0.98, 8.67, 28.99], [1.01, 3.71, 29.04], [3.72, 3.93, 29.02], [2.24, 5.44, 29.01], [4.96, 2.22, 29.08], [2.47, 0.7, 29.08], [5.22, 6.96, 29.04], [3.77, 6.26, 27.71], [1.01, 1.48, 27.7], [5.1, 9.4, 27.72], [2.33, 7.75, 27.68], [5.13, 4.54, 27.7], [2.46, 3.08, 27.51], [3.71, 1.38, 27.5], [0.92, 6.16, 27.41]], "relaxed_positions_A": [[2.71, 4.75, 7.12], [3.55, 2.05, 7.21], [1.94, 2.05, 7.22], [2.74, 0.66, 7.23], [4.6, 2.66, 8.36], [0.87, 2.66, 8.37], [0.0, 4.17, 8.36], [2.74, 4.74, 9.18], [1.45, 4.0, 9.45], [4.03, 4.0, 9.45], [0.0, 1.49, 9.45], [4.02, 2.32, 10.06], [1.46, 2.32, 10.06], [2.74, 0.1, 10.06], [2.74, 1.58, 10.41], [0.88, 3.67, 11.11], [4.59, 3.67, 11.11], [0.0, 2.14, 11.11], [1.87, 4.24, 12.36], [3.61, 4.24, 12.36], [0.0, 1.01, 12.36], [2.74, 1.58, 12.51], [5.48, 3.16, 13.67], [0.87, 0.5, 13.81], [4.6, 0.5, 13.81], [2.74, 3.74, 13.81], [1.85, 1.07, 15.06], [3.62, 1.07, 15.06], [2.74, 2.6, 15.06], [5.48, 3.16, 15.75], [4.19, 2.42, 16.09], [1.28, 2.42, 16.09], [5.48, 4.64, 16.09], [1.28, 0.74, 16.73], [4.19, 0.74, 16.73], [2.74, 3.26, 16.73], [0.0, 0.0, 17.07], [3.62, 2.09, 17.76], [1.85, 2.09, 17.76], [2.74, 0.56, 17.76], [4.6, 2.66, 19.02], [0.87, 2.66, 19.02], [0.0, 4.17, 19.02], [0.0, 0.0, 19.16], [2.74, 1.58, 20.32], [0.87, 3.66, 20.46], [4.6, 3.66, 20.46], [5.48, 2.16, 20.46], [1.86, 4.22, 21.72], [3.62, 4.22, 21.73], [0.01, 1.03, 21.71], [2.74, 1.58, 22.4], [1.46, 0.85, 22.74], [4.03, 0.84, 22.71], [2.73, 3.05, 22.78], [1.28, 3.9, 23.39], [4.18, 3.89, 23.4], [0.02, 1.7, 23.38], [5.47, 3.18, 23.71], [0.91, 0.53, 24.43], [4.58, 0.57, 24.37], [2.7, 3.73, 24.52], [1.88, 1.12, 25.74], [3.53, 1.23, 25.46], [2.52, 2.74, 26.0], [5.18, 3.55, 25.77], [5.45, 0.01, 7.12], [0.81, 6.79, 7.21], [4.67, 6.79, 7.22], [0.0, 5.4, 7.23], [1.87, 7.4, 8.36], [3.61, 7.4, 8.37], [2.74, 8.91, 8.36], [0.0, 9.48, 9.18], [4.19, 8.74, 9.45], [1.29, 8.74, 9.45], [2.74, 6.23, 9.45], [1.28, 7.06, 10.06], [4.19, 7.06, 10.06], [0.0, 4.84, 10.06], [0.0, 6.32, 10.41], [3.62, 8.41, 11.11], [1.86, 8.41, 11.11], [2.74, 6.89, 11.11], [4.6, 8.98, 12.36], [0.87, 8.98, 12.36], [2.74, 5.75, 12.36], [0.0, 6.32, 12.51], [2.74, 7.9, 13.67], [3.61, 5.25, 13.81], [1.87, 5.25, 13.81], [0.0, 8.48, 13.81], [4.59, 5.81, 15.06], [0.89, 5.81, 15.06], [5.48, 7.35, 15.06], [2.74, 7.9, 15.75], [1.45, 7.16, 16.09], [4.02, 7.16, 16.09], [2.74, 9.39, 16.09], [4.02, 5.48, 16.73], [1.45, 5.48, 16.73], [0.0, 8.0, 16.73], [2.74, 4.74, 17.07], [0.89, 6.83, 17.76], [4.59, 6.83, 17.76], [5.48, 5.3, 17.76], [1.87, 7.4, 19.02], [3.61, 7.4, 19.02], [2.74, 8.91, 19.02], [2.74, 4.74, 19.16], [5.48, 6.32, 20.32], [3.61, 8.41, 20.46], [1.87, 8.41, 20.46], [2.74, 6.9, 20.46], [4.6, 8.98, 21.71], [0.88, 8.97, 21.71], [2.74, 5.76, 21.72], [5.47, 6.32, 22.42], [4.19, 5.58, 22.75], [1.29, 5.58, 22.72], [5.46, 7.81, 22.77], [4.02, 8.66, 23.38], [1.44, 8.65, 23.37], [2.74, 6.44, 23.38], [2.73, 7.92, 23.69], [3.61, 5.24, 24.44], [1.84, 5.27, 24.37], [5.45, 8.52, 24.48], [4.57, 6.05, 25.57], [0.78, 5.96, 25.42], [5.38, 7.41, 25.8], [2.34, 8.26, 25.7], [3.76, 8.59, 40.68], [1.03, 8.55, 40.68], [0.96, 3.84, 40.68], [3.7, 3.8, 40.68], [2.3, 5.34, 40.89], [5.04, 2.31, 40.9], [2.42, 0.6, 40.9], [5.16, 7.05, 40.9], [3.73, 6.19, 39.71], [0.99, 1.45, 39.7], [5.14, 9.34, 39.38], [2.4, 7.79, 39.38], [5.06, 4.6, 39.38], [2.32, 3.05, 39.38], [3.73, 1.45, 39.35], [1.0, 6.19, 39.35], [3.75, 3.74, 37.93], [1.01, 3.91, 37.92], [0.98, 8.48, 37.92], [3.72, 8.65, 37.92], [2.23, 0.72, 37.98], [4.97, 6.93, 37.98], [2.49, 5.46, 37.98], [5.23, 2.19, 37.98], [3.73, 1.45, 36.64], [0.99, 6.2, 36.64], [5.11, 4.56, 36.46], [2.37, 3.09, 36.46], [5.09, 9.3, 36.46], [2.35, 7.83, 36.46], [3.73, 6.2, 36.34], [1.0, 1.46, 36.34], [3.73, 8.46, 34.99], [1.0, 8.68, 34.98], [0.99, 3.71, 34.98], [3.72, 3.94, 34.98], [2.22, 5.45, 34.98], [4.96, 2.2, 34.99], [2.51, 0.72, 34.98], [5.24, 6.94, 34.99], [3.74, 6.19, 33.65], [1.0, 1.46, 33.65], [5.1, 9.31, 33.5], [2.36, 7.83, 33.5], [5.1, 4.57, 33.49], [2.36, 3.09, 33.49], [3.74, 1.45, 33.34], [1.0, 6.2, 33.34], [3.74, 3.74, 32.0], [1.0, 3.92, 32.0], [0.99, 8.48, 32.05], [3.73, 8.65, 32.0], [2.24, 0.71, 32.04], [4.98, 6.93, 32.02], [2.5, 5.46, 32.02], [5.23, 2.2, 32.03], [3.73, 1.46, 30.71], [1.0, 6.19, 30.68], [5.1, 4.58, 30.53], [2.37, 3.08, 30.57], [5.12, 9.32, 30.56], [2.34, 7.84, 30.55], [3.72, 6.19, 30.39], [0.99, 1.46, 30.41], [3.72, 8.49, 29.1], [0.97, 8.69, 29.0], [0.99, 3.74, 29.1], [3.73, 3.93, 29.07], [2.26, 5.46, 29.03], [4.97, 2.22, 29.11], [2.45, 0.73, 29.08], [5.21, 6.96, 29.07], [3.72, 6.3, 27.71], [0.99, 1.5, 27.67], [5.07, 9.39, 27.73], [2.34, 7.78, 27.69], [5.11, 4.51, 27.73], [2.46, 3.09, 27.51], [3.72, 1.34, 27.51], [0.9, 6.1, 27.43]], "largest_force_eV_per_A": 0.065}, "notes_on_the_results": {"warnings": ["The slab of MgB₉N carries a field, by which its levels are put 0.16 eV lower at the interface than in its middle. The values are less sure for that.", "Alone, the slab of MgB₉N has states deep in its gap, as a face that isn't fully reconstructed does. Its bare levels, the dipole and the work may therefore be far from a real surface's, and so may the line-up where the crystals hardly bond."]}, "run_times": ["structure search with the learned potential PET-MAD and D3 (212 atoms): 665 s on 16 vCPUs (AMD EPYC).", "r²SCAN+rVV10 potentials and edges of a bulk crystal in our DFT code (22 atoms): 4 s on 16 vCPUs (AMD EPYC).", "HSE06 band edges of a bulk crystal in our DFT code (22 atoms): 10 s on 16 vCPUs (Intel Xeon).", "r²SCAN+rVV10 relaxation of a slab in our DFT code, 8 runs (80 to 212 atoms): 96 to 2,047 s each on 16 vCPUs (AMD EPYC, Intel Xeon).", "r²SCAN+rVV10 single point of a slab in our DFT code, 7 runs (80 to 212 atoms): 77 to 771 s each on 16 vCPUs (AMD EPYC, Intel Xeon)."]}